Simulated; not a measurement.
{"formula": "EuTa6O16", "space_group": "Amm2", "property": "orbital make-up of the electronic states", "method": {"name": "r²SCAN, with Löwdin's projections of the states", "program": "our DFT code", "known_error": "In our tests on 61 crystals, our DFT code and VASP agreed within 0.05 eV on a centre and 1 point on a share nine times in ten, but another choice of orbitals often changes a share by 10 to 60% of itself, and typically moves a centre by 0.1 eV, or by 0.3 for an early metal's d and 0.7 for a metal's p."}, "notes": ["Our DFT code projects the states on free atoms' orbitals, made orthogonal by Löwdin's method, and our own script averages over energy, so counts and shares are approximate.", "A shell's centre is the mean energy of the middle 80% of its filled states, over all its element's atoms, and its marks are the means around their 10% and 90% points. Its count includes its share of the bonds, so a formally empty shell has one too.", "What a shell has below the lowest energy that is counted, as in the 2s bands of N, O and F, is left out, so its count can be short.", "Energies are from the Fermi level, and states are counted down to −12 eV. A shell may have gaps between its marks, so its centre is a mean and needn't be a level. Weight in a distant band can pull a mark far out, and the centre too.", "Densities of states are of both spins, and are converged to about 5%, except beside narrow peaks and in dips. Those at the Fermi level are averaged over about 0.1 eV, so beside a steep edge they take in its tail.", "Most metals' empty p shells aren't projected on, so their neighbours' counts and shares take in part of that weight.", "The d shell of Eu is wide enough to take in part of the neighbours' states, so its weight in the filled states and at the Fermi level can be too high.", "These states are calculated without spin–orbit coupling, which would split Eu 4f and Ta 5d.", "The remaining notes are on the crystal's structure and ground state.", "r²SCAN can make the volume of a compound of divalent Eu 5% too small.", "r²SCAN can choose the wrong magnetic order in a metal."], "caution": "Some of these results are doubtful; see the notes after them.", "values": {"filled_shells": {"Eu 5d": {"electrons_per_atom": 0.8, "centre_eV": -6.13, "lower_mark_eV": -8.1, "upper_mark_eV": -4.0}, "Eu 4f": {"electrons_per_atom": 6.8, "centre_eV": -0.14, "lower_mark_eV": -0.2, "upper_mark_eV": -0.1}, "Ta 5d": {"electrons_per_atom": 2.3, "centre_eV": -7.07, "lower_mark_eV": -8.7, "upper_mark_eV": -4.9}, "O 2p": {"electrons_per_atom": 4.9, "centre_eV": -5.74, "lower_mark_eV": -8.3, "upper_mark_eV": -3.8}}, "states_at_the_fermi_level_per_eV_per_atom": 0.19, "mean_states_per_eV_per_atom_in_ranges_from_the_fermi_level": {"−1.5 to 0 eV": 0.2, "−0.3 to 0 eV": 1.0, "0 to 0.3 eV": 0.092, "0 to 1.5 eV": 0.35}, "shares_at_the_fermi_level_percent": {"Eu 4f": 91, "Ta 5d": 7, "O 2p": 1}, "states_at_the_fermi_level_per_eV_per_atom_of_its_element": {"Eu 5d": 0.008, "Eu 4f": 3.93, "Ta 5d": 0.049, "O 2p": 0.003}}, "structure": {"cell": {"a": 3.868, "b": 10.317, "c": 14.783}, "sites": [["Eu", "2a", 0, 0, 0.0001], ["Ta", "2b", 0.5, 0, 0.1888], ["Ta", "2b", 0.5, 0, 0.4045], ["Ta", "4e", 0.5, 0.1839, 0.8392], ["Ta", "4e", 0.5, 0.1849, 0.5861], ["O", "2a", 0, 0, 0.1764], ["O", "2a", 0, 0, 0.3991], ["O", "2b", 0.5, 0, 0.5436], ["O", "2b", 0.5, 0, 0.8888], ["O", "4d", 0, 0.1708, 0.8611], ["O", "4d", 0, 0.1906, 0.5856], ["O", "4e", 0.5, 0.1244, 0.2894], ["O", "4e", 0.5, 0.1258, 0.084], ["O", "4e", 0.5, 0.1475, 0.7149], ["O", "4e", 0.5, 0.1921, 0.4463]], "relaxed_in": "r²SCAN", "starting_structure": "a guess, made by putting other elements into another crystal's structure, and relaxing or resizing it with learned potentials"}, "ground_state": {"method": "r²SCAN", "program": "our DFT code", "energy_above_hull_meV_per_atom": 14, "magnetic_order": "ferromagnetic", "kind_of_order_is_decided_in_this_method": false}, "notes_on_the_results": {"notes": ["Averaged over about 0.1 eV, the curve that gives the ranges' means has 0.429 at its own Fermi level, so the figures at the Fermi level depend much on how the states are smeared and sampled.", "Within 1.5 eV of the Fermi level the density of states, per eV and atom and averaged over about 0.1 eV, is highest (1.37) at −0.15 eV. It stays above half of that from −0.23 to −0.03 eV. Unaveraged, it is under 0.002, as in a gap or a very light band, from about −2.94 to −0.24 eV.", "The remaining notes are on the crystal's structure and ground state.", "The magnetic order is undecided, since the lowest states are too close to rank with confidence.", "r²SCAN puts europium's filled 4f states too high, which often closes a gap, and then makes its magnetic order unreliable. In that functional the crystal's electrons nearly fill whole bands, so the real one may well be a semiconductor.", "Spin–orbit coupling takes the ground state's density of states at the Fermi level from 0.19 to 0.45 per eV per atom."]}, "run_times": {"this_property": ["Our DFT code, r²SCAN single point with density of states (23 atoms, 225 k-points, 1,088-point k-mesh for the density of states, spin-polarised): 5.0 min on 16 vCPUs (Intel Xeon)."]}}